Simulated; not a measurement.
{"title": "Ordered monolayers of R–COOH (R = octadecyl) on bare AlN(10-10)", "method": "Plane-wave PAW DFT in VASP 6.6.1, at 0 K with no vibrations. rev-vdW-DF2 relaxed the structures, and r²SCAN+rVV10, optB88-vdW and BEEF-vdW are single points on those. The three vdW-DFs use VASP's recommended PAW datasets at 500 eV, and r²SCAN+rVV10 harder ones at 600 eV. The single points have real-space projectors, a dipole correction and on a metal a finer mesh of k-points than the relaxations. Smearing is Gaussian, of 0.15 eV on a metal and otherwise 0.03, and energies are extrapolated to none. At each density, rigid molecules with extended chains were packed from random starts, the learned potential PET-MAD-S with D3 relaxed and varied the best of those, and DFT relaxed the lowest few. The free molecule is the lowest of up to four conformers, with its chain extended. A second search on the potential began from the lowest arrangements of the heads and their protons that it had found with ethyl tails.", "known_errors": "This kind of calculation missed our marks against measured monolayers, each of which was compared at its measured density, or else at the one with the lowest energy per molecule. For 33 layers the change of work function was off by 0.5 to 0.6 eV (69 to 87%, by the functional), mostly too negative, which is about as poor as guessing one value. Only 8 of those were measured from a clean face, and there rev-vdW-DF2 was off by 0.4 eV (56%). The tilts of 22 were off by 23° (109%), mostly too large. The thicknesses of 13 were off by 18%, and the densities of 18 by 19%, both mostly too small. The energies are unchecked. A second, harder search of 55 random layers found a packing over 0.1 eV lower for 3 of them, by up to 0.3 eV (16%). It moved their changes of work function, which depend strongly on the packing, by about 0.14 eV (12%) on average, and by up to 1.6 eV. Finer k-points moved 16 layers' energies by at most 0.02 eV (0.3% on average). The layer is a perfect crystal with at most three molecules in its cell, on a flat face. So small a cell can space the heads unevenly, which overstates a layer's crowding. A real layer has disordered chains, domains and pinholes, and may rebuild the face, as thiolates do on Cu, Ag and Au by binding adatoms. The search started from the stated form of the head, with acidic protons free to move, so another form may be lower. No barrier to forming the layer, or to its falling apart, was calculated. The energies leave out the entropy that a gas loses on binding, and any solvent, so they don't by themselves say which density forms. ", "face": {"name": "bare AlN(10-10)", "made": "The slab was cut from the bulk crystal, with 4 bilayers and a bare, relaxed back. The lowest 2 are held. It keeps the lattice constants of r²SCAN+rVV10, and was relaxed again in each layer's own cell."}, "molecule": {"formula": "C₁₉H₃₈O₂", "smiles": "OC(=O)CCCCCCCCCCCCCCCCCC", "R": "octadecyl"}, "equation": "R–COOH → RCOO* + H*", "notation": "* marks what is on the face, and a negative energy is downhill from the clean face and the gas. The H* is on one of the face's anions. A tilt is from the face's normal, and the thickness runs from the clean face's highest atom to each molecule's highest, both other than H, and is averaged over the cell's molecules. The change of work function is that of the vacuum level over the face, against that under the slab. It leaves out band bending.", "layers": [{"molecules_per_nm²": 4.32, "area_per_molecule_Å²": 23.2, "molecules_in_the_cell": 2, "k_points": "2×3", "energy_of_the_equation_per_molecule_eV": {"rev-vdW-DF2": -5.39, "r²SCAN+rVV10": -5.61, "optB88-vdW": -6.14, "BEEF-vdW": -5.08}, "energy_per_area_in_rev-vdW-DF2_eV_per_nm²": -23.3, "change_of_work_function_eV": {"rev-vdW-DF2": -0.65, "r²SCAN+rVV10": -0.62, "optB88-vdW": -0.64, "BEEF-vdW": -0.51}, "tilt_of_each_tail_degrees": [39, 39], "thickness_Å": 20.7, "gauche_bonds_within_the_cell's_tails": 0, "each_molecule's_bonds_to_the_face_Å": ["O–Al 1.85, O–Al 1.89", "O–Al 1.78"], "packings_relaxed_with_the_potential": 480, "DFT's_other_packings_above_it_eV_per_molecule": [0.01, 0.13, 0.14]}, {"molecules_per_nm²": 3.24, "area_per_molecule_Å²": 30.9, "molecules_in_the_cell": 1, "k_points": "3×3", "energy_of_the_equation_per_molecule_eV": {"rev-vdW-DF2": -5.91, "r²SCAN+rVV10": -6.17, "optB88-vdW": -6.63, "BEEF-vdW": -5.56}, "energy_per_area_in_rev-vdW-DF2_eV_per_nm²": -19.2, "change_of_work_function_eV": {"rev-vdW-DF2": -1.49, "r²SCAN+rVV10": -1.5, "optB88-vdW": -1.49, "BEEF-vdW": -1.4}, "tilt_of_each_tail_degrees": [53], "thickness_Å": 16.1, "gauche_bonds_within_the_cell's_tails": 0, "each_molecule's_bonds_to_the_face_Å": ["O–Al 1.85, O–Al 1.92"], "packings_relaxed_with_the_potential": 239, "DFT's_other_packings_above_it_eV_per_molecule": [0.03, 0.04]}, {"molecules_per_nm²": 2.59, "area_per_molecule_Å²": 38.6, "molecules_in_the_cell": 2, "k_points": "2×3", "energy_of_the_equation_per_molecule_eV": {"rev-vdW-DF2": -5.86, "r²SCAN+rVV10": -6.14, "optB88-vdW": -6.57, "BEEF-vdW": -5.5}, "energy_per_area_in_rev-vdW-DF2_eV_per_nm²": -15.2, "change_of_work_function_eV": {"rev-vdW-DF2": -1.43, "r²SCAN+rVV10": -1.44, "optB88-vdW": -1.43, "BEEF-vdW": -1.35}, "tilt_of_each_tail_degrees": [62, 62], "thickness_Å": 13.2, "gauche_bonds_within_the_cell's_tails": 1, "each_molecule's_bonds_to_the_face_Å": ["O–Al 1.85, O–Al 1.91", "O–Al 1.87, O–Al 1.89"], "packings_relaxed_with_the_potential": 480, "DFT's_other_packings_above_it_eV_per_molecule": [0.03, 0.06]}], "between_the_densities": {"molecules_per_nm²_with_the_lowest_energy_per_molecule": {"rev-vdW-DF2": 3.24, "r²SCAN+rVV10": 3.24, "optB88-vdW": 3.24, "BEEF-vdW": 3.24}, "one_density_is_within_0.05_eV_of_the_lowest_in_every_method": true, "energy_of_each_added_molecule_eV": {"from 2.59 to 3.24 per nm²": {"rev-vdW-DF2": -6.1, "r²SCAN+rVV10": -6.3, "optB88-vdW": -6.9, "BEEF-vdW": -5.8}, "from 3.24 to 4.32 per nm²": {"rev-vdW-DF2": -3.8, "r²SCAN+rVV10": -3.9, "optB88-vdW": -4.7, "BEEF-vdW": -3.6}}, "note": "An added molecule's energy is a small difference between two layers, which magnifies their errors several times."}, "structure_of_one_layer": {"molecules_per_nm²": 4.32, "cell_Å": [[-7.818, 1.462, 0.0], [-0.395, -5.849, 0.0], [0.0, 0.0, 54.0]], "atoms_Å": ["Al -1.43 -0.61 1.20 held", "N -2.65 -4.92 1.00 held", "Al -1.56 -3.67 1.76 held", "N -2.45 -2.00 1.84 held", "Al -0.40 -5.83 3.68 held", "N -1.29 -4.17 3.64 held", "Al -0.20 -2.92 4.51 held", "N -1.09 -1.24 4.53 held", "Al -6.85 -3.64 6.34", "N -7.75 -1.97 6.34", "Al -1.58 -3.65 7.25", "N -2.45 -1.97 7.24", "Al -7.84 1.48 9.05", "N -1.31 -4.17 9.09", "Al -0.20 -2.91 9.92", "N -3.84 -2.69 9.90", "Al -6.91 -3.54 1.20 held", "N -7.73 -1.99 1.00 held", "Al -6.64 -0.75 1.76 held", "N -7.53 0.93 1.84 held", "Al -5.49 -2.90 3.68 held", "N -6.37 -1.24 3.64 held", "Al -5.28 0.00 4.51 held", "N -6.57 -4.17 4.53 held", "Al -4.11 -2.19 6.35", "N -5.01 -0.51 6.33", "Al -6.64 -0.73 7.24", "N -7.55 0.95 7.26", "Al -5.43 -2.90 9.06", "N -6.37 -1.24 9.06", "Al -5.23 -0.02 9.91", "N -1.09 -1.26 9.91", "Al -4.17 -2.07 1.20 held", "N -4.99 -0.53 1.00 held", "Al -3.90 0.72 1.76 held", "N -5.19 -3.46 1.84 held", "Al -2.75 -1.44 3.68 held", "N -3.64 0.22 3.64 held", "Al -2.94 -4.38 4.51 held", "N -3.83 -2.71 4.53 held", "Al -1.37 -0.72 6.34", "N -2.66 -4.89 6.33", "Al -4.31 -5.10 7.22", "N -5.22 -3.43 7.23", "Al -2.79 -1.48 9.06", "N -3.62 0.22 9.00", "Al -3.02 -4.31 9.91", "N -6.55 -4.21 9.89", "O -2.67 0.82 11.66", "C -3.65 0.25 12.26", "O -4.74 -0.11 11.68", "C -3.57 0.03 13.75", "C -4.05 -1.35 14.24", "C -4.37 -1.34 15.74", "C -4.63 -2.73 16.32", "C -5.13 -2.71 17.77", "C -5.29 -4.11 18.39", "C -5.88 -4.10 19.80", "C -6.04 -5.49 20.41", "C -6.68 -5.49 21.80", "C -6.85 -6.89 22.40", "C -7.50 -6.90 23.79", "C -7.67 -8.30 24.38", "C -8.33 -8.30 25.76", "C -8.49 -9.70 26.36", "C -9.16 -9.70 27.73", "C -9.30 -11.09 28.36", "C -10.01 -11.08 29.71", "C -10.10 -12.47 30.34", "H -4.21 0.82 14.19", "H -2.54 0.23 14.08", "H -3.26 -2.09 14.01", "H -4.95 -1.64 13.66", "H -5.26 -0.70 15.91", "H -3.54 -0.87 16.29", "H -5.37 -3.26 15.69", "H -3.69 -3.33 16.26", "H -6.10 -2.18 17.81", "H -4.43 -2.11 18.39", "H -4.30 -4.61 18.41", "H -5.93 -4.73 17.73", "H -5.24 -3.48 20.46", "H -6.87 -3.60 19.78", "H -6.65 -6.12 19.73", "H -5.05 -5.99 20.46", "H -6.07 -4.87 22.49", "H -7.67 -5.00 21.75", "H -5.86 -7.39 22.46", "H -7.45 -7.52 21.71", "H -6.90 -6.28 24.48", "H -8.49 -6.41 23.72", "H -6.68 -8.79 24.45", "H -8.26 -8.92 23.68", "H -7.74 -7.67 26.45", "H -9.33 -7.83 25.69", "H -7.49 -10.18 26.45", "H -9.07 -10.34 25.67", "H -8.59 -9.04 28.42", "H -10.17 -9.24 27.64", "H -9.85 -11.75 27.66", "H -8.29 -11.54 28.47", "H -9.49 -10.39 30.39", "H -11.03 -10.67 29.58", "H -10.63 -12.45 31.31", "H -9.09 -12.88 30.53", "H -10.63 -13.18 29.68", "O -8.72 -0.74 13.11", "C -8.13 -1.77 12.79", "O -7.63 -1.99 11.58", "C -7.89 -2.96 13.69", "C -8.40 -2.84 15.12", "C -8.38 -4.21 15.81", "C -8.98 -4.21 17.21", "C -9.10 -5.61 17.80", "C -9.73 -5.63 19.18", "C -9.89 -7.04 19.75", "C -10.52 -7.06 21.14", "C -10.68 -8.46 21.71", "C -11.33 -8.48 23.09", "C -11.49 -9.88 23.67", "C -12.15 -9.89 25.04", "C -12.30 -11.29 25.64", "C -12.97 -11.29 27.01", "C -13.10 -12.69 27.62", "C -13.77 -12.70 28.99", "C -13.90 -14.11 29.57", "C -14.57 -14.14 30.94", "H -6.81 -3.19 13.67", "H -8.37 -3.83 13.19", "H -9.43 -2.44 15.11", "H -7.79 -2.11 15.69", "H -7.34 -4.59 15.85", "H -8.93 -4.94 15.18", "H -8.38 -3.56 17.88", "H -9.99 -3.74 17.17", "H -8.10 -6.08 17.84", "H -9.70 -6.24 17.11", "H -10.73 -5.14 19.14", "H -9.12 -5.02 19.88", "H -10.50 -7.65 19.06", "H -8.90 -7.53 19.79", "H -9.91 -6.45 21.83", "H -11.51 -6.56 21.09", "H -11.29 -9.08 21.01", "H -9.69 -8.96 21.76", "H -12.32 -7.99 23.03", "H -10.73 -7.86 23.78", "H -12.09 -10.50 22.97", "H -10.50 -10.36 23.73", "H -13.15 -9.41 24.97", "H -11.57 -9.25 25.74", "H -12.88 -11.92 24.94", "H -11.30 -11.76 25.72", "H -13.98 -10.83 26.93", "H -12.40 -10.64 27.70", "H -13.68 -13.33 26.92", "H -12.10 -13.15 27.69", "H -13.19 -12.07 29.69", "H -14.77 -12.24 28.92", "H -14.48 -14.74 28.86", "H -12.90 -14.57 29.63", "H -14.67 -15.17 31.33", "H -15.58 -13.70 30.91", "H -13.98 -13.57 31.68", "H -6.70 -3.86 10.85", "H -1.25 -1.02 10.91"]}, "run_times": ["rev-vdW-DF2 relaxation of a molecule in VASP, with the learned potential PET-MAD-S choosing the steps, 2 runs (59 atoms): 527 to 528 s each on 32 vCPUs (AMD EPYC).", "single points of a molecule in VASP, in rev-vdW-DF2, optB88-vdW, BEEF-vdW (59 atoms): 360 s on 32 vCPUs (Intel Xeon).", "single points of a molecule in VASP, in r²SCAN+rVV10 (59 atoms): 431 s on 32 vCPUs (AMD EPYC).", "search over packings with the learned potential PET-MAD-S and D3, 12 runs (70 to 198 atoms): 606 to 2,291 s each on 32 vCPUs (AMD EPYC, Intel Xeon).", "rev-vdW-DF2 relaxation in VASP, with the learned potential PET-MAD-S choosing the steps, 13 runs (80 to 198 atoms): 303 to 1,945 s each on 32 vCPUs (AMD EPYC, Intel Xeon).", "rev-vdW-DF2 relaxation in VASP, with the learned potential PET-MAD-S choosing the steps, 6 runs (32 to 48 atoms): 248 to 611 s each on 16 vCPUs (AMD EPYC).", "single points in VASP, in rev-vdW-DF2, optB88-vdW, BEEF-vdW, 4 runs (80 to 198 atoms): 314 to 1,027 s each on 32 vCPUs (AMD EPYC, Intel Xeon).", "single points in VASP, in r²SCAN+rVV10, 6 runs (32 to 198 atoms): 317 to 2,953 s each on 32 vCPUs (AMD EPYC, Intel Xeon).", "single points in VASP, in rev-vdW-DF2, with spin, 3 runs (91 to 198 atoms): 397 to 1,545 s each on 32 vCPUs (AMD EPYC, Intel Xeon).", "single points in VASP, in rev-vdW-DF2, optB88-vdW, BEEF-vdW, 2 runs (32 to 48 atoms): 255 to 549 s each on 16 vCPUs (AMD EPYC).", "search over packings with the learned potential PET-MAD-S and D3, 6 runs (43 to 91 atoms): 218 to 752 s each on 16 vCPUs (AMD EPYC)."]}